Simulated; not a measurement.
{"formula": "Ca2GeAs2", "space_group": "P2_1/c", "property": "Bader charges", "method": {"name": "r²SCAN, with Bader's analysis of the density", "program": "our DFT code", "known_error": "In our tests on over 100 crystals, our DFT code's and VASP's mean charges of an element differed by 0.01 e in the median, and by about 0.3 e at most, in perchlorates, where our DFT code's match a calculation with all the electrons."}, "notes": ["Sites are numbered by element in the order of the structure's list, and are given only where an element's atoms differ by 0.05 e or more.", "A Bader charge is not an oxidation state: in a salt it's usually smaller, and in an alloy it also counts how the atoms share the space.", "Our own script averages the atoms' charges, and gives any maximum of the density on a bond between two like atoms of a non-metal or metalloid to those atoms."], "structure": {"cell": {"a": 8.102, "b": 8.812, "c": 7.094, "beta": 105.52}, "sites": [["Ca", "4e", 0.0015, 0.1313, 0.2509], ["Ca", "4e", 0.4675, 0.1637, 0.102], ["Ge", "4e", 0.3556, 0.5487, 0.9862], ["As", "4e", 0.2246, 0.1122, 0.6765], ["As", "4e", 0.2423, 0.6171, 0.6512]], "relaxed_in": "r²SCAN", "starting_structure": "a guess, made by putting other elements into another crystal's structure, and relaxing or resizing it with learned potentials"}, "values": {"mean_charges_e": {"Ca": 1.43, "Ge": -0.08, "As": -1.39}, "charges_of_unlike_sites_e": {"As1": -1.43, "As2": -1.35}, "mean_basin_volumes_Å3": {"Ca": 14.6, "Ge": 21.5, "As": 35.7}}, "ground_state": {"method": "r²SCAN", "program": "our DFT code", "energy_above_hull_meV_per_atom": 56, "magnetic_order": "none"}, "notes_on_the_results": {"notes": ["The remaining notes are on the crystal's structure and ground state.", "At its size, the gap in r²SCAN is typically 20 to 40% too narrow, by our tests, and can be under half the real one."]}, "run_times": {"this_property": ["Our DFT code, r²SCAN single point with Bader charges (20 atoms, 90 k-points): 25 s on 16 vCPUs (AMD EPYC)."]}}